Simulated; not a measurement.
{"formula": "TlSr4Al2O9", "space_group": "I4/mmm", "property": "magnetic ground state among collinear orders", "method": {"name": "r²SCAN", "program": "dft", "known_error": "On oxides and halides that come out as metals without a U in our tests, it told rightly whether a magnet has a net moment or is an antiferromagnet in 25 of 44, and gave moments to 32 of 38 that have no magnetic order. Its competing phases and elements may have used any of our builds. Put on one zero, their energies agreed within 0.13 meV per atom in nine of ten, but about one magnetic run in fifty ended in another state."}, "notes": ["The moments are spins alone, and a site's is that within a sphere whose radius is about 0.4 of its atom's shortest bond.", "A label such as O1 counts that element's sites, in the structure's order.", "The values with spin–orbit coupling rest on a further run, with no atom moved and the spins started along c. All the others leave it out.", "Without a U, r²SCAN can turn an insulating oxide or halide with moments into a metal.", "r²SCAN can give a metal moments that are too large, or that the real one lacks, and can choose the wrong order."], "caution": "Some of these results are doubtful; see the notes after them.", "values": {"magnetic_order": "ferromagnetic", "kind_of_order_is_decided_in_this_method": false, "net_moment_μB_per_formula_unit": 0.46, "magnetisation_T": 0.025, "site_moments_μB": {"O1": 0.22, "O2": 0.04, "O4": 0.04}, "spin_polarisation_at_fermi_level_percent": -55, "with_spin_orbit": {"sizes_of_spin_moments_μB": {"O": {"from": 0.0, "to": 0.21}}, "net_spin_moment_μB_per_formula_unit": 0.23}, "without_it_on_the_same_k_points": {"sizes_of_spin_moments_μB": {"O": {"from": 0.0, "to": 0.2}}, "net_spin_moment_μB_per_formula_unit": 0.28}, "list_of_orders": [{"order": "spins opposed in none of the O1–O1 pairs at 3.67 Å and all at 15.86 Å", "energy_meV_per_magnetic_atom": 0.0}, {"order": "parallel spins", "energy_meV_per_magnetic_atom": 0}, {"order": "spins opposed in half of the O1–O1 pairs at 3.67 Å and 1/4 at 15.86 Å", "energy_meV_per_magnetic_atom": 16.9}, {"order": "spins opposed in all of the O1–O1 pairs at 3.67 Å and half at 15.86 Å", "energy_meV_per_magnetic_atom": 21}]}, "structure": {"cell": {"a": 3.67, "c": 31.285}, "sites": [["Tl", "2a", 0, 0, 0], ["Sr", "4e", 0, 0, 0.2928], ["Sr", "4e", 0, 0, 0.4169], ["Al", "4e", 0, 0, 0.153], ["O", "2b", 0, 0, 0.5], ["O", "4e", 0, 0, 0.0655], ["O", "4e", 0, 0, 0.2119], ["O", "8g", 0, 0.5, 0.1435]], "relaxed_in": "r²SCAN", "starting_structure": "a guess, made by putting other elements into another crystal's structure, and relaxing or resizing it with learned potentials"}, "ground_state": {"method": "r²SCAN", "program": "dft", "energy_above_hull_meV_per_atom": 11}, "notes_on_the_results": {"notes": ["By their coarse meshes of k-points, the list's energies can be several meV off.", "The polarisation is averaged over about 0.1 eV, and is negative since it favours the minority spin.", "The crystal's relaxation began in space group Fmm2 with 16 atoms in the primitive cell, and ended within 0.03 Å of the higher symmetry of space group I4/mmm.", "The magnetic order is undecided, since the lowest states are too close to rank with confidence. One of them has opposed spins and no net moment, and the values are for another.", "This is the lowest state found from six collinear starts. The list's distances and energies, per magnetic atom, are from rougher runs with fewer k-points, on the structure relaxed from parallel spins. With the two compared states relaxed and with the full k-points, the best other state lies 0.5 meV per magnetic atom higher. The list leaves out the state without moments, which lies at +30. The atoms that count as magnetic here are 1/9 of the O.", "The ground state's Fermi level lies about 0.6 eV below a gap of about 1.6 eV, with 1 hole between them for every 16 atoms."]}}